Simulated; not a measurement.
{"property": "the segregation of a surface solute to a step, and its effect on the step's energy", "crystal": "fcc Cu", "terrace": "(111)", "step": "the B step (close-packed, with a triangular microfacet)", "guest": "W", "series": ["Solutes at the B step (close-packed, with a triangular microfacet) on Cu(111), by the guest", "W as a solute at steps, by the surface and its step"], "method": "Plane-wave PAW DFT in VASP 6.6.1, in r²SCAN+rVV10, PBEsol and RPBE, with the datasets Cu and W_sv (made for PBE), a cutoff of 400 eV and 0.3 eV of first-order Methfessel–Paxton smearing, from which the energies are extrapolated to none. In rVV10, b is 11.95. PBEsol relaxed the atoms, keeping their symmetry, until no force passed 0.015 eV/Å, with rough real-space projectors and 8 k-points in the whole zone. Each method's energy is a single point on that structure, stretched to the method's own bulk lattice, on 18 k-points in PBEsol and as dense a mesh in the others. The guest began with 6 μB (shared over all its dataset's valence electrons) in every run, with collinear spins, from a density without spin. The guest's moment is that within its PAW sphere. There is no spin–orbit, zero-point or thermal term. No reconstruction was tried, though some real faces and edges have one. The slab is a (332) vicinal face of 81 atoms, about 5 layers thick with its lowest 39 atoms held, whose terraces are 11.7 Å wide. It has one guest in each 7.6 Å along the steps. All sites share that cell and k-mesh, and the single points have a dipole correction.", "definitions": "The guest took the place of one Cu atom in the top layer: in the terrace's middle, in the step's edge, or in its foot, which is the lower terrace's first bare row. It was also added against the step, where the next row would begin, and in each sort of hollow in the terrace's middle. Those slabs have one more Cu atom, which is counted at the bulk metal's energy, as if it came from a kink. Deeper sites, kinks and pairs of guests weren't tried, and any of them may lie lower. The binding is the lowest energy in the terrace's middle less the lowest at the step, so a positive one means that the guest gathers at steps. The ratio of occupancies is the Boltzmann factor of that alone, for dilute guests in equilibrium. The change in the step's energy is for moving one guest from the terraces to each 7.6 Å of step. Distances are PBEsol's, with the edge and the terrace's plane taken at the unrelaxed sites, and neighbours' coordinates are along the step, across it towards the lower terrace, and up from the terrace. A change in the work function is from the clean slab's, is converged only to about 0.04 eV, and is left out where a run's density hadn't settled enough for that.", "known_errors": "This method missed our check against 30 observations of whether a guest gathers at steps, which asked it to beat always guessing steps. The sign of r²SCAN+rVV10's binding was right in 27 of the 29 that it was run on, and PBEsol's and RPBE's in 28 of 30, exactly as many as by that guess. Every wrong sign was that of a binding within about 0.06 eV of zero, and r²SCAN+rVV10's for Fe in Pt compared unlike magnetic states. The test is weak: only two of the observed guests stay on terraces, several were seen as rows and not as single atoms, and it doesn't test the binding's size. Those counts are for our usual k-mesh. On a denser one, r²SCAN+rVV10's binding of S on Cu(100) goes from just under zero to 0.02 eV, which makes that sign wrong too. The cell's size is the largest numerical error that we found. In PBEsol tests of guests on Cu, Mo and Ru, terraces about 1.5 times as wide moved the binding by 0.01 to 0.12 eV, which is 5 to 40% of those over 0.1 eV. From five to seven layers, that of Cu in Mo ranged from 0.30 to 0.35 eV. From five to eight, that of In in Cu fell from 0.13 to 0.09 eV, though on a denser k-mesh only from 0.11 to 0.10. Denser meshes moved four guests' bindings by at most 0.02 eV (17%), but that of S on a thinner slab of Cu(100) from 0.03 to 0.06 eV. For 40 guests on Cu and Ag that we chose for their sensitivity to the mesh, one 1.4 times as dense each way as our usual one moved the bindings by a median of 0.03 eV and by at most 0.05 eV, and those over 0.1 eV by 4 to 30%. On Al, a mesh 1.7 times as dense each way as our usual one moved them by up to 0.05 eV, which took that of Ag from 0.25 to 0.20 eV (20%). Relaxing in each method moved those of In and O on Cu, which have no spin, by under 0.01 eV (5%). In r²SCAN+rVV10 it lowered that of Mo in Cu, whose moment differs between methods, by 0.03 eV (19%). Randomly moved starts found no lower site in four cases.", "binding_to_the_step_eV": {"r²SCAN+rVV10": 0.51, "PBEsol": 0.54, "RPBE": 0.55}, "agreement": "The methods agree on its sign, and their range is 8% of their mean.", "energies_relative_to_that_in_the_terrace_eV": {"in the edge": {"r²SCAN+rVV10": 0.58, "PBEsol": 0.72, "RPBE": 0.62}, "in the foot": {"r²SCAN+rVV10": -0.51, "PBEsol": -0.54, "RPBE": -0.55}, "added against the step": {"r²SCAN+rVV10": 1.43, "PBEsol": 1.64, "RPBE": 1.43}, "added on the terrace": {"r²SCAN+rVV10": 2.42, "PBEsol": 2.88, "RPBE": 2.34}}, "lowest_at_the_step": {"r²SCAN+rVV10": "in the foot", "PBEsol": "in the foot", "RPBE": "in the foot"}, "check_of_the_k_mesh": "On the relaxations' mesh, which is about 1.5 times as coarse each way, PBEsol's binding changes by +27 meV (5%), and its energies relative to the terrace by up to 28 meV.", "log10_of_the_ratio_of_the_best_step_site's_occupancy_to_the_best_terrace_site's": {"25 °C": {"r²SCAN+rVV10": 8.6, "PBEsol": 9.2, "RPBE": 9.3}, "200 °C": {"r²SCAN+rVV10": 5.4, "PBEsol": 5.8, "RPBE": 5.9}, "400 °C": {"r²SCAN+rVV10": 3.8, "PBEsol": 4.1, "RPBE": 4.1}}, "change_in_the_step's_energy_at_this_coverage_meV_per_ang": {"r²SCAN+rVV10": -67, "PBEsol": -72, "RPBE": -70}, "clean_step_energy_from_thicker_slabs_meV_per_ang": {"r²SCAN+rVV10": 125, "PBEsol": 119, "RPBE": 84}, "second_start_of_the_spin": "Where the guest kept a moment in r²SCAN+rVV10, that method began again from PBEsol's magnetic state, and the lower end counts. The two ends agreed within 0.01 eV.", "sites": [{"site": 1, "place": "in the terrace", "nearest_atoms": "3 Cu beneath the surface at 2.51 to 2.52 Å and 6 Cu of the terrace at 2.54 Å", "above_the_terrace's_plane_ang": -0.06, "energy_relative_to_that_in_the_terrace_eV": {"r²SCAN+rVV10": 0.0, "PBEsol": 0.0, "RPBE": 0.0}, "change_in_the_work_function_eV": {"PBEsol": 0.07}, "moment_muB": {"r²SCAN+rVV10": 0.5, "PBEsol": 0.0, "RPBE": 0.3}, "neighbours_from_the_guest_ang": ["Cu 0.00 -1.49 -2.02", "Cu 1.28 0.72 -2.05", "Cu -1.28 0.72 -2.05", "Cu 2.53 0.00 0.09", "Cu -2.53 0.00 0.09", "Cu 1.28 2.19 0.06", "Cu -1.28 2.19 0.06", "Cu 1.28 -2.19 0.12", "Cu -1.28 -2.19 0.12"]}, {"site": 2, "place": "in the edge", "nearest_atoms": "1 Cu beneath the surface at 2.45 Å, 2 Cu of the foot at 2.49 Å, 2 Cu of the terrace at 2.51 Å and 2 Cu of the edge at 2.54 Å", "beyond_the_edge_ang": -0.06, "above_the_edge_ang": -0.11, "energy_relative_to_that_in_the_terrace_eV": {"r²SCAN+rVV10": 0.58, "PBEsol": 0.72, "RPBE": 0.62}, "change_in_the_work_function_eV": {"PBEsol": 0.01}, "moment_muB": {"r²SCAN+rVV10": 1.6, "PBEsol": 0.9, "RPBE": 1.6}, "neighbours_from_the_guest_ang": ["Cu 0.00 -1.39 -2.02", "Cu -1.28 0.88 -1.95", "Cu 1.28 0.88 -1.95", "Cu -1.27 -2.17 0.08", "Cu 1.27 -2.17 0.08", "Cu 2.54 -0.02 0.02", "Cu -2.54 -0.02 0.02"]}, {"site": 3, "place": "in the foot", "nearest_atoms": "2 Cu of the edge at 2.51 Å, 2 Cu of the terrace at 2.53 Å, 2 Cu of the foot at 2.54 Å and 5 Cu beneath the surface at 2.56 to 2.61 Å", "beyond_the_edge_ang": 0.79, "above_the_edge_ang": -2.02, "energy_relative_to_that_in_the_terrace_eV": {"r²SCAN+rVV10": -0.51, "PBEsol": -0.54, "RPBE": -0.55}, "change_in_the_work_function_eV": {"PBEsol": 0.11}, "moment_muB": {"r²SCAN+rVV10": 0.0, "PBEsol": 0.0, "RPBE": 0.0}, "neighbours_from_the_guest_ang": ["Cu 1.28 -0.88 1.98", "Cu -1.28 -0.88 1.98", "Cu 1.28 2.19 0.00", "Cu -1.28 2.19 0.00", "Cu 2.54 0.03 0.01", "Cu -2.54 0.03 0.01", "Cu 1.28 0.67 -2.12", "Cu -1.28 0.67 -2.12", "Cu 0.00 -1.52 -2.12", "Cu 1.28 -2.27 -0.08", "Cu -1.28 -2.27 -0.08"]}, {"site": 4, "place": "added against the step", "nearest_atoms": "1 Cu of the foot at 2.40 Å, 2 Cu of the terrace at 2.45 Å and 2 Cu of the edge at 2.49 Å", "beyond_the_edge_ang": 2.06, "above_the_edge_ang": -0.22, "energy_relative_to_that_in_the_terrace_eV": {"r²SCAN+rVV10": 1.43, "PBEsol": 1.64, "RPBE": 1.43}, "change_in_the_work_function_eV": {"PBEsol": -0.14}, "moment_muB": {"r²SCAN+rVV10": 2.0, "PBEsol": 1.2, "RPBE": 2.0}, "neighbours_from_the_guest_ang": ["Cu 0.00 -1.37 -1.98", "Cu -1.29 0.93 -1.86", "Cu 1.29 0.93 -1.86", "Cu -1.26 -2.14 0.16", "Cu 1.26 -2.14 0.16"]}, {"site": 5, "place": "added on the terrace", "nearest_atoms": "4 Cu of the terrace at 2.36 to 2.64 Å", "above_the_terrace's_plane_ang": 1.75, "energy_relative_to_that_in_the_terrace_eV": {"r²SCAN+rVV10": 2.42, "PBEsol": 2.88, "RPBE": 2.34}, "change_in_the_work_function_eV": {"PBEsol": -0.49}, "moment_muB": {"r²SCAN+rVV10": 2.7, "PBEsol": 2.3, "RPBE": 2.6}, "neighbours_from_the_guest_ang": ["Cu -1.40 -0.04 -1.91", "Cu 1.40 -0.04 -1.91", "Cu 0.00 2.06 -1.64", "Cu 0.00 -2.11 -1.59"]}, {"site": 6, "place": "added on the terrace, in an fcc hollow", "nearest_atoms": "3 Cu of the terrace at 2.41 Å", "above_the_terrace's_plane_ang": 1.79, "energy_above_this_place's_lowest_in_the_relaxations_eV": {"PBEsol": 0.08}, "moment_muB": {"PBEsol": 2.3}}], "clean_slab_in_PBEsol": {"work_function_eV": 4.74, "atom_of_the_terrace": {"neighbours_within_3.0_ang": 9, "filled_d_states'_centre_relative_to_the_Fermi_level_eV": -2.63}, "atom_of_the_foot": {"neighbours_within_3.0_ang": 11, "filled_d_states'_centre_relative_to_the_Fermi_level_eV": -2.85}, "atom_of_the_edge": {"neighbours_within_3.0_ang": 7, "filled_d_states'_centre_relative_to_the_Fermi_level_eV": -2.46}}, "bulk_lattices_ang": {"r²SCAN+rVV10": {"a": 3.571}, "PBEsol": {"a": 3.57}, "RPBE": {"a": 3.677}}, "run_times": ["r²SCAN+rVV10 fit of a bulk lattice, in VASP (1 atoms): 269 s on 16 vCPUs (AMD EPYC).", "PBEsol fit of a bulk lattice, in VASP (1 atoms): 50 s on 16 vCPUs (AMD EPYC).", "RPBE fit of a bulk lattice, in VASP (1 atoms): 55 s on 16 vCPUs (AMD EPYC).", "PBEsol relaxation of a slab, in VASP (27 atoms): 444 s on 16 vCPUs (AMD EPYC).", "PBEsol relaxation of a slab, in VASP, 6 runs (81 to 82 atoms): 1,705 to 6,747 s each on 32 vCPUs (AMD EPYC, Intel Xeon).", "PBEsol single point of a slab, in VASP, 7 runs (81 to 82 atoms): 619 to 3,317 s each on 32 vCPUs (AMD EPYC).", "r²SCAN+rVV10 single point of a slab, in VASP, 9 runs (81 to 82 atoms): 2,575 to 3,768 s each on 32 vCPUs (AMD EPYC, Intel Xeon).", "RPBE single point of a slab, in VASP, 5 runs (81 to 82 atoms): 1,840 to 2,312 s each on 32 vCPUs (AMD EPYC)."]}